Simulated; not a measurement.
{"formula": "Fr4RhO4", "space_group": "C2/m", "property": "altermagnetism and spin splitting", "method": {"name": "r²SCAN+rVV10", "program": "dft", "known_error": "Its classing of a given order agreed with a second analysis for all 137 antiferromagnets in our tests, so it is as sure as the calculated order and structure."}, "notes": ["In the calculated order, spins are opposed in all of the Rh–Rh pairs at 6.29 Å and in none at 6.76 Å. The real crystal's pattern can be another.", "The values leave out spin–orbit coupling.", "The remaining notes are on the crystal's structure and ground state.", "Nearly all the compounds of Fr from which the hull is built are copies of like elements' compounds, so a missing competing phase is likelier than usual.", "Without a U, the gap in r²SCAN+rVV10 of a compound with moments on an open d shell can be several times too narrow.", "The magnetic orders were compared without spin–orbit coupling, which is strong on Rh, and can change which is lowest.", "r²SCAN+rVV10 can choose the wrong magnetic order, or give one to a crystal that really has none."], "structure": {"cell": {"a": 10.601, "b": 6.759, "c": 6.755, "beta": 109.21}, "sites": [["Fr", "4i", 0.1892, 0, 0.5875], ["Fr", "4i", 0.3885, 0, 0.1666], ["Rh", "2a", 0, 0, 0], ["O", "8j", 0.1091, 0.2003, 0.1746]], "relaxed_in": "r²SCAN+rVV10", "starting_structure": "a guess, made by putting other elements into another crystal's structure, with its cell estimated from like compounds, by learned potentials and a fit to DFT's volumes"}, "values": {"is_altermagnet": false, "largest_spin_moment_within_a_sphere_μB": 1.32}, "ground_state": {"method": "r²SCAN+rVV10", "program": "dft", "energy_above_hull_meV_per_atom": 0, "magnetic_order": "antiferromagnetic"}, "notes_on_the_results": {"notes": ["It isn't an altermagnet, since a translation takes one spin's atoms to the other's, which makes the two spins' bands the same at every k-point. None of the orders that were searched is one."]}}